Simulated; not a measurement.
{"formula": "SrPtZn2", "space_group": "Pnma", "property": "Bader charges", "method": {"name": "r²SCAN, with Bader's analysis of the density", "program": "our DFT code", "known_error": "In our tests on over 100 crystals, our DFT code's and VASP's mean charges of an element differed by 0.01 e in the median, and by about 0.3 e at most, in perchlorates, where our DFT code's match a calculation with all the electrons."}, "notes": ["A Bader charge is not an oxidation state: in a salt it's usually smaller, and in an alloy it also counts how the atoms share the space.", "Our own script averages the atoms' charges, and gives any maximum of the density on a bond between two like atoms of a non-metal or metalloid to those atoms.", "Electrons between the atoms, as in an electride, count as an atom's unless the density has a maximum there.", "The values leave out spin–orbit coupling."], "caution": "The crystal's structure or ground state is in some doubt; see the notes after the results.", "structure": {"cell": {"a": 7.814, "b": 6.915, "c": 6.044}, "sites": [["Sr", "4c", 0.0395, 0.25, 0.1093], ["Pt", "4c", 0.3577, 0.25, 0.8402], ["Zn", "8d", 0.1487, 0.0604, 0.5827]], "relaxed_in": "r²SCAN", "starting_structure": "a guess, made by putting other elements into another crystal's structure, and relaxing or resizing it with learned potentials"}, "values": {"mean_charges_e": {"Sr": 1.35, "Pt": -1.44, "Zn": 0.05}, "mean_basin_volumes_Å3": {"Sr": 19.0, "Pt": 27.2, "Zn": 17.7}}, "ground_state": {"method": "r²SCAN", "program": "our DFT code", "energy_above_hull_meV_per_atom": 0, "magnetic_order": "none"}, "notes_on_the_results": {"notes": ["The remaining notes are on the crystal's structure and ground state.", "Learned potentials relaxed some other structures of this formula and put them higher, and DFT didn't calculate them, so one may still be lower."]}, "run_times": {"this_property": ["Our DFT code, r²SCAN single point with Bader charges (16 atoms, 256 k-points): 22 s on 16 vCPUs (AMD EPYC)."]}}